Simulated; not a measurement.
{"title": "Ordered monolayers of R–C≡CH (R = octyl) on bare Cu(100)", "method": "Plane-wave PAW DFT in VASP 6.6.1, at 0 K with no vibrations. rev-vdW-DF2 relaxed the structures, and r²SCAN+rVV10, optB88-vdW and BEEF-vdW are single points on those. The three vdW-DFs use VASP's recommended PAW datasets at 500 eV, and r²SCAN+rVV10 harder ones at 600 eV. The single points have real-space projectors, a dipole correction and on a metal a finer mesh of k-points than the relaxations. Smearing is Gaussian, of 0.15 eV on a metal and otherwise 0.03, and energies are extrapolated to none. At each density, rigid molecules with extended chains were packed from random starts, the learned potential PET-MAD-S with D3 relaxed and varied the best of those, and DFT relaxed the lowest few. The free molecule is the lowest of up to four conformers, with its chain extended.", "known_errors": "This kind of calculation missed our marks against measured monolayers, each of which was compared at its measured density, or else at the one with the lowest energy per molecule. For 33 layers the change of work function was off by 0.5 to 0.6 eV (69 to 87%, by the functional), mostly too negative, which is about as poor as guessing one value. Only 8 of those were measured from a clean face, and there rev-vdW-DF2 was off by 0.4 eV (56%). The tilts of 22 were off by 23° (109%), mostly too large. The thicknesses of 13 were off by 18%, and the densities of 18 by 19%, both mostly too small. The energies are unchecked. A second, harder search of 55 random layers found a packing over 0.1 eV lower for 3 of them, by up to 0.3 eV (16%). It moved their changes of work function, which depend strongly on the packing, by about 0.14 eV (12%) on average, and by up to 1.6 eV. Finer k-points moved 16 layers' energies by at most 0.02 eV (0.3% on average). The layer is a perfect crystal with at most three molecules in its cell, on a flat face. So small a cell can space the heads unevenly, which overstates a layer's crowding. A real layer has disordered chains, domains and pinholes, and may rebuild the face, as thiolates do on Cu, Ag and Au by binding adatoms. The search started from the stated form of the head, with acidic protons free to move, so another form may be lower. No barrier to forming the layer, or to its falling apart, was calculated. The energies leave out the entropy that a gas loses on binding, and any solvent, so they don't by themselves say which density forms. ", "face": {"name": "bare Cu(100)", "made": "The slab was cut from the bulk crystal, with 4 atomic layers. The lowest 2 are held at the bulk's places. It keeps the lattice constants of r²SCAN+rVV10, and was relaxed again in each layer's own cell."}, "molecule": {"formula": "C₁₀H₁₈", "smiles": "C#CCCCCCCCC", "R": "octyl"}, "equation": "R–C≡CH → RCC* + ½ H₂", "notation": "* marks what is on the face, and a negative energy is downhill from the clean face and the gas. A tilt is from the face's normal, and the thickness runs from the clean face's highest atom to each molecule's highest, both other than H, and is averaged over the cell's molecules. The change of work function is that of the vacuum level over the face, against that under the slab.", "layers": [{"molecules_per_nm²": 5.26, "area_per_molecule_Å²": 19.0, "molecules_in_the_cell": 2, "k_points": "8×6", "energy_of_the_equation_per_molecule_eV": {"rev-vdW-DF2": -1.61, "r²SCAN+rVV10": -1.92, "optB88-vdW": -1.79, "BEEF-vdW": -1.04}, "energy_per_area_in_rev-vdW-DF2_eV_per_nm²": -8.5, "change_of_work_function_eV": {"rev-vdW-DF2": -1.99, "r²SCAN+rVV10": -2.03, "optB88-vdW": -1.89, "BEEF-vdW": -1.85}, "work_function_of_the_clean_slab_eV": {"rev-vdW-DF2": 4.81, "r²SCAN+rVV10": 4.66, "optB88-vdW": 4.84, "BEEF-vdW": 4.74}, "tilt_of_each_tail_degrees": [20, 19], "thickness_Å": 11.5, "gauche_bonds_within_the_cell's_tails": 0, "each_molecule's_bonds_to_the_face_Å": ["C–Cu 1.98, C–Cu 2.01, C–Cu 2.16, C–Cu 2.16, C–Cu 2.18, C–Cu 2.23", "C–Cu 1.97, C–Cu 2.13, C–Cu 2.13, C–Cu 2.19, C–Cu 2.25"], "packings_relaxed_with_the_potential": 78, "DFT's_other_packings_above_it_eV_per_molecule": [0.02, 0.03]}, {"molecules_per_nm²": 4.51, "area_per_molecule_Å²": 22.2, "molecules_in_the_cell": 2, "k_points": "5×7", "energy_of_the_equation_per_molecule_eV": {"rev-vdW-DF2": -1.62, "r²SCAN+rVV10": -1.96, "optB88-vdW": -1.79, "BEEF-vdW": -0.98}, "energy_per_area_in_rev-vdW-DF2_eV_per_nm²": -7.3, "change_of_work_function_eV": {"rev-vdW-DF2": -1.75, "r²SCAN+rVV10": -1.8, "optB88-vdW": -1.7, "BEEF-vdW": -1.63}, "work_function_of_the_clean_slab_eV": {"rev-vdW-DF2": 4.81, "r²SCAN+rVV10": 4.65, "optB88-vdW": 4.83, "BEEF-vdW": 4.73}, "tilt_of_each_tail_degrees": [37, 39], "thickness_Å": 9.9, "gauche_bonds_within_the_cell's_tails": 0, "each_molecule's_bonds_to_the_face_Å": ["C–Cu 1.98, C–Cu 2.08, C–Cu 2.12, C–Cu 2.17, C–Cu 2.23, C–Cu 2.43", "C–Cu 1.99, C–Cu 2.04, C–Cu 2.13, C–Cu 2.22, C–Cu 2.23, C–Cu 2.25"], "packings_relaxed_with_the_potential": 80, "DFT's_other_packings_above_it_eV_per_molecule": [0.03, 0.03]}, {"molecules_per_nm²": 3.94, "area_per_molecule_Å²": 25.4, "molecules_in_the_cell": 1, "k_points": "8×8", "energy_of_the_equation_per_molecule_eV": {"rev-vdW-DF2": -1.68, "r²SCAN+rVV10": -2.05, "optB88-vdW": -1.83, "BEEF-vdW": -0.99}, "energy_per_area_in_rev-vdW-DF2_eV_per_nm²": -6.6, "change_of_work_function_eV": {"rev-vdW-DF2": -1.55, "r²SCAN+rVV10": -1.59, "optB88-vdW": -1.52, "BEEF-vdW": -1.44}, "work_function_of_the_clean_slab_eV": {"rev-vdW-DF2": 4.86, "r²SCAN+rVV10": 4.69, "optB88-vdW": 4.88, "BEEF-vdW": 4.77}, "tilt_of_each_tail_degrees": [49], "thickness_Å": 8.6, "gauche_bonds_within_the_cell's_tails": 0, "each_molecule's_bonds_to_the_face_Å": ["C–Cu 2.00, C–Cu 2.01, C–Cu 2.16, C–Cu 2.17, C–Cu 2.21, C–Cu 2.22"], "packings_relaxed_with_the_potential": 61, "DFT's_other_packings_above_it_eV_per_molecule": [0.0, 0.18]}], "between_the_densities": {"molecules_per_nm²_with_the_lowest_energy_per_molecule": {"rev-vdW-DF2": 3.94, "r²SCAN+rVV10": 3.94, "optB88-vdW": 3.94, "BEEF-vdW": 5.26}, "one_density_is_within_0.05_eV_of_the_lowest_in_every_method": false, "energy_of_each_added_molecule_eV": {"from 3.94 to 4.51 per nm²": {"rev-vdW-DF2": -1.2, "r²SCAN+rVV10": -1.3, "optB88-vdW": -1.5, "BEEF-vdW": -0.9}, "from 4.51 to 5.26 per nm²": {"rev-vdW-DF2": -1.6, "r²SCAN+rVV10": -1.7, "optB88-vdW": -1.8, "BEEF-vdW": -1.4}}, "note": "An added molecule's energy is a small difference between two layers, which magnifies their errors several times."}, "structure_of_one_layer": {"molecules_per_nm²": 4.51, "cell_Å": [[-7.552, 2.518, 0.0], [-2.518, -5.035, 0.0], [0.0, 0.0, 36.0]], "atoms_Å": ["Cu -6.29 -1.26 1.00 held", "Cu -5.04 0.00 2.78 held", "Cu -3.77 1.26 4.67", "Cu -5.03 -2.52 6.47", "Cu -6.29 1.26 1.00 held", "Cu -7.55 -2.52 2.78 held", "Cu -6.30 -1.25 4.66", "Cu -5.05 -0.05 6.64", "Cu -3.78 -1.26 1.00 held", "Cu -2.52 0.00 2.78 held", "Cu -3.79 -3.81 4.66", "Cu -2.49 -2.58 6.43", "Cu -3.78 1.26 1.00 held", "Cu -5.04 -2.52 2.78 held", "Cu -3.79 -1.24 4.58", "Cu -2.51 -0.00 6.48", "Cu -1.26 -1.26 1.00 held", "Cu 0.00 0.00 2.78 held", "Cu -8.80 -1.24 4.66", "Cu -7.54 0.05 6.49", "Cu -3.78 -3.78 1.00 held", "Cu -2.52 -2.52 2.78 held", "Cu -1.27 -1.27 4.60", "Cu -0.03 -0.00 6.46", "Cu -8.81 -1.26 1.00 held", "Cu -7.55 0.00 2.78 held", "Cu -6.26 1.25 4.59", "Cu -7.54 -2.44 6.49", "C -3.84 -1.27 7.62", "C -2.80 -1.60 8.28", "C -1.91 -1.90 9.41", "C -1.59 -0.69 10.30", "C -0.55 -1.03 11.36", "C -0.30 0.11 12.34", "C 0.75 -0.21 13.40", "C 0.96 0.92 14.40", "C 2.05 0.63 15.44", "C 2.25 1.77 16.44", "H -2.37 -2.71 10.02", "H -0.96 -2.32 9.03", "H -1.22 0.13 9.65", "H -2.52 -0.33 10.77", "H 0.39 -1.31 10.86", "H -0.88 -1.93 11.92", "H -1.25 0.38 12.84", "H 0.00 1.02 11.78", "H 0.47 -1.13 13.93", "H 1.71 -0.44 12.89", "H 1.22 1.85 13.86", "H 0.01 1.13 14.92", "H 1.79 -0.30 15.98", "H 3.00 0.41 14.92", "H 2.53 2.70 15.92", "H 3.05 1.54 17.16", "H 1.33 1.97 17.01", "C -8.98 -3.67 7.63", "C -7.87 -3.57 8.27", "C -6.93 -3.56 9.40", "C -6.84 -2.25 10.21", "C -5.73 -2.38 11.25", "C -5.59 -1.23 12.25", "C -4.43 -1.48 13.22", "C -4.21 -0.37 14.25", "C -3.07 -0.67 15.22", "C -2.83 0.44 16.24", "H -7.19 -4.39 10.08", "H -5.92 -3.79 9.01", "H -6.63 -1.41 9.52", "H -7.81 -2.03 10.69", "H -4.77 -2.51 10.71", "H -5.88 -3.32 11.82", "H -6.53 -1.11 12.81", "H -5.43 -0.28 11.71", "H -4.60 -2.43 13.75", "H -3.49 -1.62 12.64", "H -4.01 0.59 13.73", "H -5.15 -0.20 14.82", "H -3.30 -1.61 15.76", "H -2.15 -0.86 14.65", "H -2.57 1.39 15.74", "H -1.99 0.19 16.92", "H -3.72 0.63 16.86"]}, "run_times": ["rev-vdW-DF2 relaxation of a molecule in VASP, with the learned potential PET-MAD-S choosing the steps (28 atoms): 249 s on 32 vCPUs (AMD EPYC).", "single points of a molecule in VASP, in rev-vdW-DF2, optB88-vdW, BEEF-vdW (28 atoms): 320 s on 32 vCPUs (AMD EPYC).", "single points of a molecule in VASP, in r²SCAN+rVV10 (28 atoms): 280 s on 32 vCPUs (AMD EPYC).", "rev-vdW-DF2 relaxation of a molecule in VASP, with the learned potential PET-MAD-S choosing the steps (2 atoms): 160 s on 8 vCPUs (AMD EPYC).", "single points of a molecule in VASP, in rev-vdW-DF2, optB88-vdW, BEEF-vdW (2 atoms): 206 s on 8 vCPUs (AMD EPYC).", "single points of a molecule in VASP, in r²SCAN+rVV10 (2 atoms): 183 s on 8 vCPUs (AMD EPYC).", "search over packings with the learned potential PET-MAD-S and D3, 2 runs (78 to 82 atoms): 343 to 403 s each on 32 vCPUs (Intel Xeon).", "rev-vdW-DF2 relaxation in VASP, with the learned potential PET-MAD-S choosing the steps, 6 runs (78 to 82 atoms): 1,199 to 3,576 s each on 32 vCPUs (AMD EPYC, Intel Xeon).", "rev-vdW-DF2 relaxation in VASP, with the learned potential PET-MAD-S choosing the steps, 11 runs (16 to 43 atoms): 681 to 1,684 s each on 16 vCPUs (AMD EPYC, Intel Xeon).", "single points in VASP, in rev-vdW-DF2, optB88-vdW, BEEF-vdW, 3 runs (78 to 82 atoms): 1,806 to 2,398 s each on 32 vCPUs (AMD EPYC).", "single points in VASP, in rev-vdW-DF2, optB88-vdW, BEEF-vdW, 7 runs (16 to 43 atoms): 826 to 2,838 s each on 16 vCPUs (AMD EPYC, Intel Xeon).", "single points in VASP, in r²SCAN+rVV10, 6 runs (16 to 82 atoms): 897 to 2,914 s each on 32 vCPUs (AMD EPYC, Intel Xeon).", "single points in VASP, in rev-vdW-DF2, with spin, 2 runs (78 to 82 atoms): 817 to 1,068 s each on 32 vCPUs (AMD EPYC).", "search over packings with the learned potential PET-MAD-S and D3 (43 atoms): 232 s on 16 vCPUs (AMD EPYC).", "single points in VASP, in rev-vdW-DF2, with spin (43 atoms): 698 s on 16 vCPUs (Intel Xeon)."]}